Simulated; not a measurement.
{"property": "local vibrational modes of a defect", "host": "α-Al₂O₃", "formula": "Al2O3", "defect": "N on a site of O paired with a vacancy of Al", "symbol": "N_O–v_Al", "charge": "-3", "space_group_of_the_host": "R-3c", "series": ["Local modes of N on a site of O paired with another defect, in α-Al₂O₃", "Local modes of N_O–v_Al in α-Al₂O₃, by charge", "Local modes of N_O–v_Al(-3) across hosts"], "method": "Every value is calculated by DFT, and not measured, in the plane-wave PAW program VASP 6.6.1, and is in the meta-GGA r²SCAN unless it's under another method's name. The cell has 80 sites, on the lattice of r²SCAN in our DFT code, with one mean-value k-point, a cutoff of 500 eV and the PAW files Al, N_GW_new and O_GW_new. Its charge has a uniform background, and its forces no correction for that. Each run began with a rough one in PBEsol, from neutral atoms, whose mismatch in charge can set off a BRMIX warning there. The form and spin that it starts from were the lowest at this charge in HSE06, in a search of many sites, shapes and spins in our DFT code, on an earlier build, in which this charge is stable for some Fermi levels. That leaves out states whose carrier spreads into the host's bands. Such a search misses a lower form in about 4% of cases. r²SCAN relaxed that start, and moved the light atom (N#1) by ±0.02 Å along three axes. The other force constants began as the perfect supercell's in r²SCAN, with guessed springs for new bonds. Those that a local mode needs were then calculated, by further moves along it, until at least 95% of it lay along calculated moves. That analysis is by our own code. To compare methods, the screened hybrid HSE06 and the GGAs PBEsol and RPBE were each set to relax the defect in that cell, and to move it there along the highest of those modes, up to three (only the highest of a degenerate set), allowing for a small change in their shape. All keep that one lattice. Each method's own would change its values. There is no dispersion term, spin–orbit coupling, temperature or zero-point expansion of the lattice.", "lab_check": "For modes of heavier atoms, r²SCAN passed a check against 45 measured lines in semiconductors, with none in an oxide. It found no mode for one. Its harmonic values of the rest were 2.0% off on average and 9% at worst, and its changes between defects in one host were 8% off, with the right sign in 269 of the 270 that were over 3%. HSE06 was about 2% off, and PBEsol and RPBE 3 to 4% too low. Over both H and heavier atoms, 45 isotope shifts were 4.6% off. Most of the measured lines were read in abstracts, reviews and tables, and no mode in a gap of the host's bands was among them.", "known_error": "In 95 defects in oxides, nitrides and other crystals with wide gaps, a cell of about twice this size changed local modes by 0.5% on average and 2.6% at most, but for one that relaxed otherwise. A 2×2×2 k-mesh changed those of about 120 defects by 0.2% on average and 3% at most. Harder PAW files at 950 eV changed 115 defects' modes by 0.5% on average and 7% at most. Moving every atom changed three defects' by at most 0.2%. A mode near a band's edge can count as local in one cell and not in another, and one can be missed if it's weakly localised, above all in a gap, or if it lies mostly on a displaced neighbour. Under 1,000 cm⁻¹ HSE06's values, which come from its forces, are now and then rough. ", "definitions": "A local mode here lies outside the perfect crystal's phonon bands (over 1% above their top, or in a gap and 2.5% clear of them), and has at least 30% of its kinetic energy on the light atoms and their neighbours. The defect's other atoms may have modes of their own, which are given apart, and only where they were calculated and lie over 2% above the bands. The point group is that of the atoms within about 3 Å of the defect, to 0.05 Å. Modes that it makes degenerate are given as one, at their mean, since the cell's shape and its k-points can split them, and can lower the point group too. Wavenumbers are harmonic unless they're called anharmonic, and are for each element's commonest isotope. Whether a mode shows in infrared absorption or Raman scattering isn't calculated. A light atom's force constants and own wavenumbers are with every other atom held, along its three principal axes, and aren't lines of a spectrum. Its quartiles are those of the wavenumbers among which its kinetic energy along that axis is shared once all atoms move. Inside the host's bands these are rough, since they rest mostly on the perfect crystal's force constants, and are no sharp lines. A small v is a vacancy.", "structure_in_r²SCAN": {"shape": "One Al lies between the sites, with 6 O at 1.91 to 1.92 Å. One N lies on a 4-fold site of O, with 3 Al at 1.83 to 1.89 Å. A 6-fold site of Al is empty, 1.93 Å from the Al and 5.53 Å from the N. A 6-fold site of Al is empty, 1.92 Å from the Al and 2.13 Å from the N. The two empty sites are 3.85 Å apart. Those two atoms are 3.72 Å apart.", "point_group": "C1", "atoms_Å": {"N#1": "0.000 0.000 0.000", "Al#2": "1.672 0.003 -0.735", "Al#3": "-0.750 1.331 1.002", "Al#4": "-0.763 -1.375 -1.056", "Al#5": "-0.755 -1.350 3.378"}, "largest_force_left_eV/Å": 0.004}, "electrons_in_r²SCAN": {"net_spin_μB": 1, "moments_in_the_atoms'_spheres_μB": {"N#1": 0.62}, "least_gap_within_one_spin_at_the_k_point_eV": 2.67, "energies_of_other_net_spins_above_it_unrelaxed_eV": {"3 μB": 7.42}}, "top_of_the_host's_phonon_bands_in_r²SCAN": "877 cm⁻¹, from the force constants of a perfect cell of 190 sites. Those lack the long-range field of the longest longitudinal optical waves, which may lie higher, or in a gap. Without that field a gap among the optical bands can also close, and a mode in it then isn't listed.", "local_modes": [{"r²SCAN_wavenumber_cm⁻¹": 926, "degeneracy": 1, "lies": "6% above the host's phonon bands, but so near them that the longest longitudinal optical waves, which the cell lacks, may reach it", "shares_of_its_kinetic_energy": {"N#1": 0.71, "Al#3": 0.1, "Al#2": 0.07}, "moves_for_a_longest_of_1": {"N#1": "0.56 -0.55 -0.62", "Al#2": "-0.20 0.02 0.11", "Al#3": "-0.11 0.19 0.16", "Al#4": "0.01 0.07 0.07"}, "changes_of_bonds_with_those_moves": {"N#1–Al#2": -0.99, "N#1–Al#3": 1.24, "N#1–Al#4": -0.61}, "direction_of_N#1's_move": "52° from the c axis", "isotopes_in_r²SCAN": [{"change": "¹⁵N in place of ¹⁴N at N#1", "wavenumber_cm⁻¹": 905, "shift_cm⁻¹": -21.4}], "by_method_cm⁻¹": {"r²SCAN": 926, "HSE06": 922, "PBEsol": 915, "RPBE": 927}, "methods'_range_as_%_of_their_mean": 1.3}], "light_atoms_in_r²SCAN": [{"atom": "N#1", "neighbours_Å": {"Al#2": 1.827, "Al#3": 1.827, "Al#4": 1.895}, "principal_axes": [{"axis": "-0.54 0.57 0.62", "force_constant_eV/Å²": 35.4, "own_wavenumber_cm⁻¹": 829, "quartiles_cm⁻¹": [810, 930, 930]}, {"axis": "0.79 0.60 0.14", "force_constant_eV/Å²": 22.6, "own_wavenumber_cm⁻¹": 662, "quartiles_cm⁻¹": [500, 720, 770]}, {"axis": "0.30 -0.57 0.77", "force_constant_eV/Å²": 9.68, "own_wavenumber_cm⁻¹": 433, "quartiles_cm⁻¹": [360, 390, 460]}]}], "bonds_by_method_Å": {"mean from N#1 to Al#2, Al#3 and Al#4": {"r²SCAN": 1.849, "HSE06": 1.851, "PBEsol": 1.846, "RPBE": 1.845}}, "host_crystal": {"primitive_cell_Å": ["-4.7596 0.0000 0.0000", "2.3798 -4.1219 0.0000", "-2.3798 1.3740 4.3321"], "supercell_matrices": {"80 sites": [[-2, -2, 0], [-2, 0, 0], [0, 0, -2]]}}, "run_times": ["r²SCAN relaxation, force constants and local modes, in VASP, in the small cell (79 atoms): 1,757 s on 16 vCPUs (AMD EPYC).", "HSE06 relaxation and displacements, in VASP, in the small cell (79 atoms): 895 s on 32 vCPUs (AMD EPYC).", "PBEsol relaxation and displacements, in VASP, in the small cell (79 atoms): 314 s on 16 vCPUs (AMD EPYC).", "RPBE relaxation and displacements, in VASP, in the small cell (79 atoms): 416 s on 16 vCPUs (AMD EPYC).", "r²SCAN single point at another spin, in VASP, in the small cell (79 atoms): 206 s on 16 vCPUs (AMD EPYC)."]}